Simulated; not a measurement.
{"property": "ideal strength in uniaxial strain", "host": "TiSi2", "host_structure": "C54", "load": "uniaxial strain normal to (0 1 0)", "series": ["Ideal strengths of C54 TiSi2", "The ideal strength of C54 crystals in uniaxial strain normal to (0 1 0)"], "definition": "The crystal is stretched along z, the normal to (0 1 0), with that plane's lattice held, as in a film on a rigid substrate. Its atoms relax, and its planes may slide. The x axis is along [1 0 0]. The ideal strength is the first peak of the true stress against the engineering strain, along a path that keeps the cell's periodicity and the symmetry that the load leaves. It is an upper bound for a crystal with no defects, and real ones usually fail far below it.", "method": "r²SCAN, PBEsol and RPBE each relaxed the crystal and followed its own path, in VASP 6.6.1 (a patched build), in a cell of 6 atoms with 1,000 k-points and Methfessel–Paxton smearing of 0.2 eV. All values are from plane waves to 600 eV and the PAW datasets Ti_sv_GW and Si. Stresses were corrected for the basis's Pulay stress. An optimiser of ours relaxed whatever the load's symmetry leaves free, until what was left should change the stress by about 1% or 0.02 GPa, though a point, even the peak, can be some 6% high where the crystal is about to give way. The highest point was then nudged, within that symmetry, and relaxed again more tightly. A fall of under 2% or 0.12 GPa isn't counted as a peak. The peak is the highest calculated point, so its strain can be off by half a step, and its stress can be about 2% low. The runs had no spin, and at the highest stress a start from parallel moments found no lower state. r²SCAN's path was tested near its highest stress, and further back if it was unstable there. The test took the phonons by finite displacements (Phonopy), at the 6 wavevectors of a supercell of 36 atoms with 125 k-points, and long waves in every direction from the elastic constants under that stress. It misses instabilities at other wavevectors, and any that has healed by that strain. Wavevectors are in the conventional cell's reciprocal vectors. There is no spin–orbit coupling, zero-point motion or temperature.", "known_errors": "Values of this sort haven't been checked against measurements. In a sample of cases, a finer k-mesh with less smearing moved most peaks by under 1%, but several metals' by up to 7%. Where a curve pauses, the mesh can also decide whether that pause counts as the first peak, and so change the value severalfold. Single points in a second code, our DFT code, on the same structures gave most peak stresses within 2%, and all over 1 GPa within 6%. A metal's first slope is less certain than its peak. ", "peak_stress_GPa": {"r2SCAN": 29.6, "PBEsol": 30.2, "RPBE": 26.3}, "agreement": "The methods span 3.9 GPa, or 14% of their mean size.", "strain_at_the_peak_percent": {"r2SCAN": 19.4, "PBEsol": 21.0, "RPBE": 21.0}, "how_the_path_ends": {"r2SCAN, PBEsol and RPBE": "The stress passes through a smooth peak."}, "earlier_instability": "In r²SCAN the path becomes unstable at about 15.6% strain and 28.5 GPa, which is 96% of its highest stress, by a soft phonon at q = (1, 0, 0). Beyond that the crystal would leave this path. It may fail there, or turn into a less symmetric form that carries more, which wasn't followed.", "peak_stress_over_modulus_under_this_load_r2SCAN": 0.088, "unstrained_crystal": {"space_group": "Fddd (70)", "conventional_cell_to_which_the_indices_refer": {"r2SCAN": {"a_ang": 8.234, "b_ang": 4.782, "c_ang": 8.514}, "PBEsol": {"a_ang": 8.185, "b_ang": 4.764, "c_ang": 8.499}, "RPBE": {"a_ang": 8.318, "b_ang": 4.834, "c_ang": 8.601}}, "modulus_under_this_load_from_the_elastic_constants_r2SCAN_GPa": 338, "the_same_from_a_parabola_through_the_path's_first_three_points_r2SCAN_GPa": 337, "structure_r2SCAN": {"cell_ang": [[4.117, 4.257, 0.0], [0.0, 4.257, 2.391], [4.117, 0.0, 2.391]], "atoms_ang": ["Ti 0.000 0.000 0.000", "Ti 6.176 6.386 3.586", "Si 2.778 4.257 2.391", "Si 5.456 4.257 2.391", "Si 3.397 2.129 1.195", "Si 0.720 2.129 1.195"]}}, "path_r2SCAN": {"columns": ["strain_percent", "stress_GPa", "energy_meV_per_atom", "volume_change_percent", "the_Ti–Si_bond_that_stretches_most_ang"], "rows": ["0.0 | 0.02 | 0.0 | 0.0 | 2.74", "1.2 | 3.9 | 2.1 | 1.2 | 2.766", "3.0 | 9.1 | 12.4 | 3.0 | 2.805", "6.0 | 16.2 | 46.1 | 6.0 | 2.871", "9.0 | 21.6 | 96.0 | 9.0 | 2.937", "12.0 | 25.7 | 158.2 | 12.0 | 3.004", "15.0 | 28.3 | 229.3 | 15.0 | 3.071", "18.0 | 29.5 | 305.3 | 18.0 | 3.139", "19.4 | 29.6 | 340.9 | 19.4 | 3.173", "21.0 | 29.5 | 382.8 | 21.0 | 3.212", "24.0 | 28.5 | 458.8 | 24.0 | 3.285"]}, "tests_of_stability_r2SCAN": {"columns": ["strain_percent", "lowest_phonon", "stiffness_of_the_softest_long_wave_GPa"], "rows": ["12.0 | 2.57 THz at q = (1, 0, 0) | 48.4", "15.0 | 1.03 THz at q = (1, 0, 0) | 32.5", "18.0 | 2.17i THz at q = (1, 0, 0) | 15.5"]}, "path_PBEsol_strain_percent_and_stress_GPa": "0.0 0.01; 1.2 3.87; 3.0 9.06; 6.0 16.2; 9.0 21.7; 12.0 25.8; 15.0 28.7; 18.0 30.1; 21.0 30.2; 24.0 29.6; 27.0 28.8", "path_RPBE_strain_percent_and_stress_GPa": "0.0 0.02; 1.2 3.47; 3.0 8.09; 6.0 14.4; 9.0 19.2; 12.0 22.8; 15.0 25.1; 18.0 26.2; 21.0 26.3; 24.0 25.8", "at_the_highest_stress_r2SCAN": {"space_group": "Fddd (70)", "stresses_xx_yy_zz_yz_xz_xy_GPa_tension_positive": [1.04, 9.92, 29.6, 0.0, 0.0, 0.0], "bonds_in_the_cell_with_their_lengths_unstrained_and_here_ang": ["8 Ti–Si: 2.74 to 3.17", "4 Si–Si: 2.79 to 3.15", "4 Si–Si: 2.52 to 2.66", "8 Ti–Si: 2.55 to 2.65", "2 Si–Si: 2.68 to 2.77", "4 Ti–Si: 2.78 to 2.73"], "structure": {"cell_ang": [[4.117, 4.257, 0.0], [0.0, 4.257, 2.854], [4.117, 0.0, 2.854]], "atoms_ang": ["Ti 0.000 0.000 0.000", "Ti 6.176 6.386 4.281", "Si 2.731 4.257 2.854", "Si 5.504 4.257 2.854", "Si 3.445 2.129 1.427", "Si 0.672 2.129 1.427"]}}, "run_times": ["r²SCAN relaxation of the crystal, in VASP (6 atoms): 535 s on 32 vCPUs (AMD EPYC).", "r²SCAN relaxations along the path, in VASP (6 atoms): 1,313 s on 32 vCPUs (AMD EPYC).", "r²SCAN single point at the peak, and a trial of moments, in VASP (6 atoms): 285 s on 32 vCPUs (AMD EPYC).", "r²SCAN phonons and stiffness of the unstrained crystal, in VASP (36 atoms): 5,038 s on 32 vCPUs (AMD EPYC).", "r²SCAN phonons and stiffness of the strained crystal, in VASP, 3 runs (36 atoms): 6,816 to 9,400 s each on 32 vCPUs (AMD EPYC, Intel Xeon).", "PBEsol relaxation of the crystal, in VASP (6 atoms): 117 s on 32 vCPUs (AMD EPYC).", "PBEsol relaxations along the path, in VASP (6 atoms): 532 s on 32 vCPUs (AMD EPYC).", "RPBE relaxation of the crystal, in VASP (6 atoms): 116 s on 32 vCPUs (Intel Xeon).", "RPBE relaxations along the path, in VASP (6 atoms): 353 s on 32 vCPUs (AMD EPYC)."]}